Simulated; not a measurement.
{"film": "amorphous In–Sn–Zn oxide (In:Sn:Zn = 1:1:1)", "defect": "an oxygen vacancy", "series": "Oxygen vacancies in amorphous In–Sn–Zn oxide (In:Sn:Zn = 1:1:1), from site to site", "method": "Plane-wave PAW DFT in our DFT code, at the one k-point (¼, ¼, ¼) and at the film's own fixed lattice. r²SCAN found the structures, with the middle of a smooth cutoff at 330 eV in the searches and then at 540 eV. HSE06, DD-PBE0 and HISS are single points at those structures, at 510 eV. DD-PBE0 has 1/ε∞ = 0.256 of exact exchange, by the film's calculated ε∞, and HISS is a double range-separated hybrid. An even number of electrons was relaxed without spin, and then tested for a lower magnetic state in r²SCAN, but in the hybrids only at saddles with a narrow gap. \"HSE06, relaxed\" is no single point, but has each structure converged again in HSE06. At each charge DFT relaxed starting structures about the site, and for a full shell that stayed there a learned potential proposed more. The lowest form at the site was taken, which needn't be the lowest in the cell. Where hops were searched, it then settled, step by step, into any lower minimum that it reaches with its electrons kept, either over less than 0.2 eV or, if that minimum is no hop away, by a way no higher than its lowest hop. Values are for the settled form unless they say otherwise. A vacancy lies at that O site of the perfect film which is left over when all O are matched to those by the least movement, so it can move while trapped electrons stay on some of the same metals. An ionised one often settles at another site, and its main level then includes that move. Annealing, which wasn't done, would let an ionised one find lower sites and the glass close up further about it, and so raise its levels. Where no other start held two electrons, some moved metals or an O by 1 to 3 Å to make room for them, and how fast such a form arises is unknown. A hop moves an O or H by over 1.5 Å to another site, or changes what an H is bonded to. It keeps any trapped electrons at every minimum and saddle on its way, and in r²SCAN has a barrier back of at least 0.15 eV. Its barrier is r²SCAN's highest saddle over the start, with no zero-point energy or correction for images. Where it has several, those within 0.1 eV of that one were tested too, and some lower ones, as where its prefactor is large. Its rate adds the waiting time over any of them that lengthens the wait by a quarter or more in some method. An untested one may still be the slowest. A rate is along that one way, and counts no time in any minimum but the start. A hop's end may fall further. A single hop may be undone, so these aren't the activation energies of diffusion. Climbing-image nudged elastic bands (NEBs) ran towards the likeliest neighbouring minima. A saddle was sought at each hump, and any that converged was relaxed down both sides, until saddles, or NEBs with no hump, joined the two ends, or a few rounds had run. The lowest hops found are given, with each sort of end in turn. Rates are from harmonic transition-state theory with quantum modes and no thermal expansion, times Skodje and Truhlar's tunnelling factor for a parabolic barrier. A prefactor is one saddle's rate divided by exp(−barrier/kT), so it includes the zero-point energy, which the barrier leaves out. Every method's rate has r²SCAN's prefactor, in which any other mode within 15 cm⁻¹ of zero counts as 15. The modes are the whole cell's, at the lower cutoff. Structures and charges are r²SCAN's. A metal counts as bonded to O and to H within 2.65 and 2.45 Å for In, 2.6 and 2.35 Å for Sn and 2.5 and 2.25 Å for Zn. A bond to O is broken or made if it passes that by 0.15 Å on both sides. Coordinates are in Å from the O, the vacant site, the H or the middle of two H.", "film's_making": "The film is modelled by 6 cubic and periodic cells of 150 atoms, with no surface and no hydrogen of their own. They're fully oxidised (In at +3, Sn at +4, Zn at +2), so no cation dopes them, and they have no carriers. A learned potential cooled each from a melt, at 30 K/ps from 1,900 to 700 K, at no pressure. Its cations began mixed at random, and cells so small can't show whether they would separate. 1 more of this film's cells was dropped for beginning to crystallise. r²SCAN relaxed the cells to zero pressure, though a cube keeps a shear stress, mostly of 1 to 2 GPa, and aged them: it put a vacancy (neutral, and +2) or a proton at each O, or a hydride beside each metal atom, relaxed, undid that and relaxed again, and kept forms that were over 0.04 eV lower with no O–O or metal–metal bond. A wider search can still find lower ones. A sputtered or ALD film isn't made so, and its structure may differ.", "known_errors": "A random sample of defects was repeated, across some tens of amorphous oxides of In or Sn with various other cations. At the same structures, 55 r²SCAN barriers differed in VASP by 0.04 eV (root mean square; 5% of their mean). Against the RPA at the same structures, 227 barriers differed by 14% of their mean in r²SCAN, 8% in HSE06, 7% in DD-PBE0 and 18% in HISS (root mean squares). On average r²SCAN's were 7% lower, and HISS's 7% higher. The following tests are of the same methods in amorphous In–Ga–Zn oxides, and not in this film. At 34 sites r²SCAN's search was repeated with twice the effort and another seed. Of their 50 lowest barriers, 37 stayed within 0.05 eV. The rest moved by a median of 24%, and three several-fold, mostly as the defect began in another form. At the full cutoff and with opposite finite differences, 12 hops' r²SCAN prefactors moved by 0.08 of a decade (root mean square; 20%), but the harmonic approximation itself wasn't tested. Converged again in cells eight times as large, in r²SCAN at the lower cutoff, 61 barriers moved by 0.10 eV (root mean square; 12% of their mean), and most where the defect rearranges the film widely. Nine more had saddles whose filled level lay over r²SCAN's conduction edge or within 0.3 eV of it, and at least four of those ionised. Even with their electrons kept at the defect, the nine fell by 25% on average (17% in HSE06 at those structures), and two by over 75%. ", "lab_check": "Nothing that this method gives for defects in this film has been checked against measurements. Against six measured amorphous oxides with Sn or Mg, HSE06's gaps were on average 31% too narrow, and HISS's and DD-PBE0's 12 and 15% off (root mean squares). What follows is of the same method in oxides of In, Ga and Zn alone. We found no measured barrier or rate that is known to be this defect's, so these values are unchecked. Models of films' anneals and transistors' drift that were built on like calculations have missed their tests against measurements.", "cell": {"atoms": "In20 Sn20 Zn20 O90", "side_Å": 12.39, "film's_density_g/cm³": 6.49}, "site": "cell 6, site 124 (InSnZn), an O that was chosen at random, apart from its cell's others", "charges": [{"charge": "+2", "start": {"vacant_O_site_in_the_perfect_film": {"its_metals_(and_how_many_O_each_has)": "Zn at 2.02 Å (4 O), Sn at 2.05 Å (5 O), In at 2.15 Å (6 O)", "Bader_charge_e": -1.3, "electron's_potential_energy_over_the_mean_at_O_eV": 0.52}}, "search": "11 relaxations at neighbouring places, 22 NEBs and 19 saddles", "hops": [{"hop": "the vacancy moves", "saddles_on_the_way": 1, "film's_change": {"furthest_move": "O by 1.82 Å", "move_over_0.5_Å": "5 O, 1 Sn and 1 Zn", "bonds_broken": "3 In–O, 2 Sn–O and 1 Zn–O", "bonds_made": "1 In–O, 2 Sn–O and 1 Zn–O"}, "saddle": {"its_unstable_mode_moves_most": "O", "moving_O's_metals": "Zn at 1.98 Å (4 O), In at 2.14 Å (6 O), In at 2.31 Å (5 O)", "atoms_within_3.5_Å_of_the_moving_O_xyz": "O 0.00 0.00 0.00; Zn 1.96 -0.26 0.07; In -1.51 1.17 -0.97; In 0.14 -0.07 2.30; O -0.73 -1.89 1.69; Sn 0.04 -2.63 -0.43; O 2.10 0.54 1.82; O -2.77 -0.46 -0.49; O 1.86 -2.18 0.16; O 0.28 2.65 -1.16; O -1.68 2.53 0.85; In 0.53 3.06 0.87; O 2.94 0.33 -1.40; In 1.64 1.64 -2.41; Sn -2.77 -1.82 1.03", "imaginary_wavenumber_cm⁻¹": 112}, "end": {"metals_about_the_emptied_site": "SnZn2"}, "end_over_the_start_eV": {"r²SCAN": -0.31, "HSE06": -0.44, "DD-PBE0": -0.43, "HISS": -0.54, "HSE06, relaxed": -0.42}, "barrier_eV": {"r²SCAN": 0.61, "HSE06": 0.6, "DD-PBE0": 0.6, "HISS": 0.63, "HSE06, relaxed": 0.62}, "barrier's_range_across_methods": {"eV": 0.03, "percent_of_their_mean": 5}, "zero-point_change_eV": 0.0, "rates": {"100 °C": {"prefactor_THz": 2.0, "log10_of_the_rate_per_second": {"r²SCAN": 4.0, "HSE06": 4.2, "DD-PBE0": 4.1, "HISS": 3.8, "HSE06, relaxed": 3.9}, "range_in_decades": 0.5}, "250 °C": {"prefactor_THz": 2.1, "log10_of_the_rate_per_second": {"r²SCAN": 6.4, "HSE06": 6.6, "DD-PBE0": 6.5, "HISS": 6.3, "HSE06, relaxed": 6.4}, "range_in_decades": 0.3}, "400 °C": {"prefactor_THz": 2.2, "log10_of_the_rate_per_second": {"r²SCAN": 7.8, "HSE06": 7.9, "DD-PBE0": 7.8, "HISS": 7.6, "HSE06, relaxed": 7.7}, "range_in_decades": 0.3}}}, {"hop": "the vacancy moves", "saddles_on_the_way": 1, "film's_change": {"furthest_move": "O by 2.46 Å", "move_over_0.5_Å": "8 O, 1 Sn and 1 Zn", "bonds_broken": "4 In–O, 3 Sn–O and 1 Zn–O", "bonds_made": "2 In–O, 1 Sn–O and 6 Zn–O"}, "saddle": {"its_unstable_mode_moves_most": "O", "moving_O's_metals": "Sn at 2.03 Å (5 O), In at 2.18 Å (6 O), Sn at 2.37 Å (6 O), Zn at 2.41 Å (4 O)", "atoms_within_3.5_Å_of_the_moving_O_xyz": "O 0.00 0.00 0.00; Sn 0.46 -1.67 -1.05; In 0.14 1.17 1.83; Sn -2.31 -0.44 0.27; Zn 2.29 0.66 -0.33; O -1.52 -2.02 -0.65; O 2.38 -1.22 -0.65; O -0.52 2.74 0.65; O -2.16 0.79 1.80; O -2.51 0.91 -1.22; O 2.20 1.76 1.22; In -1.22 2.54 -1.49; O 0.84 -0.34 3.14; O 0.38 -1.44 -3.10", "imaginary_wavenumber_cm⁻¹": 64}, "end": {"metals_about_the_emptied_site": "In2Sn"}, "end_over_the_start_eV": {"r²SCAN": 0.77, "HSE06": 0.5, "DD-PBE0": 0.51, "HISS": 0.37, "HSE06, relaxed": 0.47}, "barrier_eV": {"r²SCAN": 1.04, "HSE06": 0.9, "DD-PBE0": 0.91, "HISS": 0.93, "HSE06, relaxed": 0.93}, "barrier's_range_across_methods": {"eV": 0.14, "percent_of_their_mean": 15}, "zero-point_change_eV": -0.01, "rates": {"100 °C": {"prefactor_THz": 29.0, "log10_of_the_rate_per_second": {"r²SCAN": -0.6, "HSE06": 1.3, "DD-PBE0": 1.1, "HISS": 0.9, "HSE06, relaxed": 0.9}, "range_in_decades": 1.9}, "250 °C": {"prefactor_THz": 31.0, "log10_of_the_rate_per_second": {"r²SCAN": 3.4, "HSE06": 4.8, "DD-PBE0": 4.7, "HISS": 4.5, "HSE06, relaxed": 4.5}, "range_in_decades": 1.3}, "400 °C": {"prefactor_THz": 31.0, "log10_of_the_rate_per_second": {"r²SCAN": 5.7, "HSE06": 6.7, "DD-PBE0": 6.7, "HISS": 6.5, "HSE06, relaxed": 6.5}, "range_in_decades": 1.0}}}, {"hop": "the vacancy moves", "saddles_on_the_way": 1, "film's_change": {"furthest_move": "O by 2.30 Å", "move_over_0.5_Å": "9 O, 2 Sn and 1 Zn", "bonds_broken": "4 In–O, 3 Sn–O and 2 Zn–O", "bonds_made": "1 In–O, 2 Sn–O and 5 Zn–O"}, "saddle": {"its_unstable_mode_moves_most": "In", "moving_O's_metals": "Zn at 1.91 Å (4 O), In at 2.09 Å (5 O), In at 2.42 Å (6 O), In at 2.55 Å (5 O)", "atoms_within_3.5_Å_of_the_moving_O_xyz": "O 0.00 0.00 0.00; Zn 1.23 -0.34 1.41; In 0.60 1.68 -1.10; In -2.15 1.06 0.36; In 0.41 -1.55 -1.99; O 0.03 0.33 -2.67; O 0.99 -2.29 1.39; O -0.74 2.77 0.22; O -0.97 -2.69 -1.02; O -1.59 1.30 2.43; Sn -0.84 -2.97 1.07; O 1.05 0.56 3.15; O -2.66 1.30 -1.75", "imaginary_wavenumber_cm⁻¹": 67}, "end": {"metals_about_the_emptied_site": "InSnZn"}, "end_over_the_start_eV": {"r²SCAN": 1.15, "HSE06": 1.1, "DD-PBE0": 1.11, "HISS": 1.17, "HSE06, relaxed": 1.09}, "barrier_eV": {"r²SCAN": 1.38, "HSE06": 1.4, "DD-PBE0": 1.41, "HISS": 1.61, "HSE06, relaxed": 1.42}, "barrier's_range_across_methods": {"eV": 0.23, "percent_of_their_mean": 16}, "zero-point_change_eV": -0.04, "rates": {"100 °C": {"prefactor_THz": 52.0, "log10_of_the_rate_per_second": {"r²SCAN": -4.9, "HSE06": -5.2, "DD-PBE0": -5.4, "HISS": -8.0, "HSE06, relaxed": -5.4}, "range_in_decades": 3.2}, "250 °C": {"prefactor_THz": 46.0, "log10_of_the_rate_per_second": {"r²SCAN": 0.4, "HSE06": 0.2, "DD-PBE0": 0.0, "HISS": -1.9, "HSE06, relaxed": 0.0}, "range_in_decades": 2.3}, "400 °C": {"prefactor_THz": 44.0, "log10_of_the_rate_per_second": {"r²SCAN": 3.3, "HSE06": 3.2, "DD-PBE0": 3.1, "HISS": 1.6, "HSE06, relaxed": 3.0}, "range_in_decades": 1.8}}}]}, {"charge": "0", "start": {"vacant_O_site_in_the_perfect_film": {"its_metals_(and_how_many_O_each_has)": "Zn at 2.02 Å (4 O), Sn at 2.05 Å (5 O), In at 2.15 Å (6 O)", "Bader_charge_e": -1.3, "electron's_potential_energy_over_the_mean_at_O_eV": 0.52}, "trapped_electrons": {"of_the_highest_filled_level": "Sn with 4 O has 27% (and gains 0.95 e)"}}, "search": "12 relaxations at neighbouring places, 12 NEBs and 14 saddles", "ionising": "It can give electrons to the conduction band. In r²SCAN the lowest such way found has its top 0.02 eV over the start. That is only an upper bound, and has no rate, since the band lies well over its true edge at this k-point.", "hops": "None with a converged saddle and its electrons trapped all the way was found within about 3.5 eV, which doesn't show that there is none.", "notes": ["The search went on past any minimum in which its electrons stayed on the same two metals, or in the same lone pair of a Sn, Sb or Ge, and counted that as its own site."]}], "note_on_the_runs": "A run of rough relaxations has up to four, with the time of all and the steps of the longest.", "run_times": ["rough r²SCAN relaxations of a search, in our DFT code, 6 runs (149 atoms): 300 to 567 s each on 4 vCPUs (AMD EPYC, Intel Xeon).", "rough r²SCAN bands, with their saddles and descents, in our DFT code, 34 runs (149 atoms): 179 to 3,910 s each on 4 vCPUs (AMD EPYC, Intel Xeon).", "r²SCAN saddle search and single point, in our DFT code, 4 runs (149 atoms): 188 to 377 s each on 8 vCPUs (AMD EPYC, Intel Xeon).", "single points in HSE06, DD-PBE0, HISS, with the search for lower states, in our DFT code, 6 runs (149 atoms): 37 to 49 s each on one H100.", "HSE06 saddle search and single point, in our DFT code, 3 runs (149 atoms): 28 to 43 s each on one H100.", "r²SCAN relaxation and single point, in our DFT code, 3 runs (149 atoms): 148 to 299 s each on 8 vCPUs (AMD EPYC, Intel Xeon).", "HSE06 relaxation and single point, in our DFT code, 3 runs (149 atoms): 20 to 49 s each on one H100.", "the whole cell's rough r²SCAN force constants, by finite differences, in our DFT code, 4 runs (149 atoms): 142 to 163 s each on one H100."]}